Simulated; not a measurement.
{"formula": "Li5TcN4", "space_group": "Pmmn", "property": "effective masses", "method": {"name": "r²SCAN without spin–orbit coupling or phonons, as the bare bands' conductivity masses, averaged over each edge's carriers at 300 K", "program": "The DFT code and BoltzTraP2 26.3.1", "known_error": "In our tests against HSE06 with spin–orbit coupling, r²SCAN's mean masses were 8% off for the electrons of 12 semiconductors and 13% off for the holes of nine, which were mostly too light."}, "notes": ["A carrier's mass is the harmonic mean over directions.", "The distance to the next band is the least at one k-point, among the states within 0.1 eV of the edge.", "The remaining notes are on the crystal's structure and ground state.", "The gap in r²SCAN is typically 20 to 30% too narrow, by our tests."], "values": {"electron_mass_mₑ": 1.9, "electron_masses_by_direction_mₑ": {"along b": 1.6, "along a": 2.0, "along c": 2.1}, "electron_density_of_states_mass_mₑ": 1.8, "effective_density_of_conduction_states_at_300_K_per_cm3": 6.2e+19, "conduction_bottom_at": "Γ", "distance_to_the_next_conduction_band_eV": 0.21, "hole_mass_mₑ": 2.2, "hole_masses_by_direction_mₑ": {"along b": 1.6, "along a": 1.8, "along c": 5.3}, "hole_density_of_states_mass_mₑ": 2.7, "effective_density_of_valence_states_at_300_K_per_cm3": 1.1e+20, "valence_top_at": "Γ", "distance_to_the_next_valence_band_eV": 0.0}, "structure": {"origin_choice": 2, "cell": {"a": 6.568, "b": 6.653, "c": 4.857}, "sites": [["Li", "2a", 0.25, 0.25, 0.1967], ["Li", "8g", 0.0116, 0.5504, 0.2551], ["Tc", "2b", 0.25, 0.75, 0.7774], ["N", "4e", 0.25, 0.522, 0.9803], ["N", "4f", 0.5205, 0.25, 0.4256]], "relaxed_in": "r²SCAN", "starting_structure": "a guess, made by putting other elements into another crystal's structure, and relaxing or resizing it with learned potentials"}, "ground_state": {"method": "r²SCAN", "program": "dft", "energy_above_hull_meV_per_atom": 0, "magnetic_order": "none"}, "run_times": {"this_property": ["r²SCAN single point with band energies, 5 runs (20 atoms, 48 k-points): from 5 s (bands at 251 k-points) to 11 s (bands at 320 k-points) on 16 vCPUs, summing to 41 s.", "BoltzTraP2, band interpolation and Boltzmann transport (20 atoms, 10 bands, 551 irreducible k-points): 7 s on 4 vCPUs (Intel Xeon).", "Together these used 11 vCPU-minutes."]}}